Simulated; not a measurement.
{"film": "amorphous In–Ga oxide (In:Ga = 2:1)", "defect": "one added Cl", "method": "Plane-wave PAW DFT in our DFT code, at the one k-point (¼, ¼, ¼) and at the film's own fixed lattice. r²SCAN found the structures, with the middle of a smooth cutoff at 330 eV in the searches and then at 540 eV. HSE06, DD-PBE0 and HISS are single points at those structures, at 510 eV. DD-PBE0 has 1/ε∞ = 0.259 of exact exchange, by the film's calculated ε∞, and HISS is a double range-separated hybrid. An even number of electrons was relaxed without spin, and then tested for a lower magnetic state in r²SCAN, but not in the hybrids. \"HSE06, relaxed\" is no single point, but has each structure converged again in HSE06. At each charge DFT relaxed starting structures about the site. Where a first round of those gave a form of the wanted sort, with an even number of electrons, a learned potential proposed more. The lowest form of that sort was taken, which needn't be the lowest in the cell. Where hops were searched, it then settled, step by step, into any lower minimum that it reaches with its charge kept, either over less than 0.2 eV or, if that minimum is no hop away, by a way no higher than its lowest hop. The film wasn't annealed about it. Only the ion Cl⁻ was searched, between the film's atoms or in the place of an O that it pushes out. The first starts lay within about 3.5 Å of the chosen O, and were followed wherever they relaxed to. A hop moves the defect by over 1.5 Å, or changes which anions are bonded to each other. It keeps its charge all the way, and in r²SCAN has a barrier back of at least 0.15 eV. Ways on which the charge leaves for a band weren't aimed at, and don't count. A move of under 2.5 Å counts only if the ion both loses a metal and gains one. Changing places with an O was hardly searched. A hop may only cross the void that it's in, and leaving that can take several times as much, so the lowest doesn't show how mobile it is. A hop's barrier is r²SCAN's highest saddle over the start, with no zero-point energy or correction for images. Where it has several, those within 0.1 eV of that one were tested too, and some lower ones, as where its prefactor is large. Its rate adds the waiting time over any of them that lengthens the wait by a quarter or more in some method. An untested one may still be the slowest. A rate is along that one way, and counts no time in any minimum but the start. A hop's end may fall further. A single hop may be undone, so these aren't the activation energies of diffusion. Rates are from harmonic transition-state theory with quantum modes and no thermal expansion, times Skodje and Truhlar's tunnelling factor for a parabolic barrier. A prefactor is one saddle's rate divided by exp(−barrier/kT), so it includes the zero-point energy, which the barrier leaves out. Every method's rate has r²SCAN's prefactor, in which any other mode within 15 cm⁻¹ of zero counts as 15. A hop is a site's lowest of its sort in r²SCAN, even where the defect would sooner ionise. A site has no value where none of that sort was converged, and may have none where its search suggests a lower one, so those that have one needn't be typical. Nor has it one in a method in which the hop is shallow, with a filled level at its start or a counted saddle over the conduction edge or within 0.3 eV of it. Of a site's hops that end with the same sort of bonds among anions, only the lowest counts, and none does where a lower way was left unjoined. Two sites that lead to one form and hop count once. Each quantity is over the sites that have it in all the methods shown, if there are at least four, and a method that lacks over a fifth of its sites isn't shown. Any groups are by the metals about the defect's anion at the start.", "film's_making": "The film is modelled by 8 cubic, periodic and stoichiometric cells of 180 atoms, with no surface and no hydrogen of their own. A learned potential cooled each from a melt, at 10 K/ps from 1,900 to 700 K, at no pressure. r²SCAN relaxed the cells to zero pressure, though a cube keeps a shear stress of about 1 GPa, and aged them: it put a vacancy (neutral, and +2) or a proton at each O, or a hydride beside each metal atom, relaxed, undid that and relaxed again, and kept any form that was over 0.04 eV lower with no O–O or metal–metal bond. A wider search can still find lower ones. A sputtered or ALD film isn't made so, and its structure may differ.", "known_errors": {"hops": "At 14 sites of seven such defects in two compositions, r²SCAN's search was repeated with about twice the starts and paths. Two, of F and Cl in an O's place, found lower starts and hadn't ended. Of the others' 14 lowest barriers, eight stayed within 0.05 eV, and six fell, by 3 to 23%, so a lower hop is often missed. Converged again in cells four times as large, in r²SCAN at the lower cutoff, 13 barriers moved by 0.06 eV (root mean square; 4% of their mean), and one of them by about 20%. Another, which moves 26 atoms, didn't converge there. At the same structures, 94 r²SCAN barriers, none of them O₂'s, differed in VASP by 0.05 eV (root mean square; 4% of their mean), and the oxide ion's by 9%. Against the RPA at the same structures, 131 barriers of F, Cl, N₂ and the oxide ion differed by 8% in r²SCAN, 4% in HSE06, 5% in DD-PBE0 and 14% in HISS (root mean squares, over their mean of 1.3 eV). These defects' prefactors weren't tested, and nor was the harmonic approximation."}, "lab_check": {"hops": "We know of no measured barrier or rate that is surely this defect's, so these values are unchecked."}, "density_g/cm³": 6.44, "sites": "8 in 8 cells, each an O that was chosen at random, apart from its cell's others", "sites_at_which_a_hop_was_found,_by_charge": {"−1": 8}, "the barrier of the lowest hop found at charge −1 (Cl moves to another place), in eV": {"sites": 6, "mean": {"r²SCAN": 1.33, "HSE06": 1.28, "DD-PBE0": 1.28, "HISS": 1.27, "HSE06, relaxed": 1.28}, "standard_deviation": {"r²SCAN": 0.31, "HSE06": 0.35, "DD-PBE0": 0.36, "HISS": 0.55, "HSE06, relaxed": 0.36}, "least": {"r²SCAN": 0.93, "HSE06": 0.72, "DD-PBE0": 0.72, "HISS": 0.56, "HSE06, relaxed": 0.71}, "most": {"r²SCAN": 1.77, "HSE06": 1.65, "DD-PBE0": 1.68, "HISS": 2.1, "HSE06, relaxed": 1.65}, "note": "Those that have it needn't be typical."}, "log10 of the rate per second of the lowest hop found at charge −1 (Cl moves to another place), at 100 °C": {"sites": 6, "mean": {"r²SCAN": -5.3, "HSE06": -4.7, "DD-PBE0": -4.7, "HISS": -4.6, "HSE06, relaxed": -4.7}, "standard_deviation": {"r²SCAN": 4.8, "HSE06": 4.5, "DD-PBE0": 4.5, "HISS": 6.2, "HSE06, relaxed": 4.6}}, "log10 of the rate per second of the lowest hop found at charge −1 (Cl moves to another place), at 250 °C": {"sites": 6, "mean": {"r²SCAN": -0.1, "HSE06": 0.3, "DD-PBE0": 0.3, "HISS": 0.4, "HSE06, relaxed": 0.3}, "standard_deviation": {"r²SCAN": 3.7, "HSE06": 3.3, "DD-PBE0": 3.3, "HISS": 4.2, "HSE06, relaxed": 3.3}}, "log10 of the rate per second of the lowest hop found at charge −1 (Cl moves to another place), at 400 °C": {"sites": 6, "mean": {"r²SCAN": 2.7, "HSE06": 3.1, "DD-PBE0": 3.1, "HISS": 3.1, "HSE06, relaxed": 3.1}, "standard_deviation": {"r²SCAN": 3.1, "HSE06": 2.6, "DD-PBE0": 2.6, "HISS": 3.1, "HSE06, relaxed": 2.7}}}